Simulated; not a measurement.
{"property": "how strain changes a point defect's energies", "host": "monoclinic HfO2", "formula": "HfO2", "defect": "W on a site of Hf paired with an interstitial O", "symbol": "W_Hf–O_i", "method": "Plane-wave PAW DFT, in a supercell of 144 sites with one k-point away from Γ, Gaussian smearing of 0.01 eV and no symmetry, at 0 K and without vibrations, dispersion or spin–orbit coupling. Each charge starts from its own lowest site, structure and spin, which a search of many sites, rebonded shapes and random moves had found in r²SCAN and HSE06, without strain and with an older build. HSE06 relaxed the atoms to 0.005 eV/Å without strain, and to 0.01 at each strain of the series. DD-r²SCAN and r²SCAN each moved the atoms again, without strain. Each method has its own lattice and elastic constants, and its cutoff's middle is 510 eV in HSE06, 570 eV in DD-r²SCAN and 570 eV in r²SCAN. DD-r²SCAN is a dielectric-dependent global hybrid on r²SCAN, whose 22.0% of exact exchange is the inverse of r²SCAN's optical permittivity. Each relaxed cell was searched for lower electronic states, with an open shell's net spin held. A strained one starts from the unstrained structure and magnetic order, so another form may come lower under strain. Dipoles come from the stress less the perfect supercell's, averaged over the defect's own symmetry. Charged formation energies have Kumagai and Oba's correction, with r²SCAN's static permittivity and its slope in the strain. Their dipoles take the band edge's own slope, in place of the program's estimated offset.", "known_error": "Against measurements, and as a share of their mean size, HSE06 missed the volumes of 12 dopants in Si, Ge, GaAs and diamond by 20% on average, the pressure shifts of 16 levels in Si, Ge, GaAs and InP by 19%, and the traceless dipoles of 6 defects in Si and diamond by 26%, with every clear sign right. Most of those levels' shifts are largely the band's own. No other host was checked, and so no oxide or nitride.", "definitions": "Strain and stress are positive in tension. The conventional cell's a lies along x and its b in the plane of x and y, and tensors are listed as xx, yy, zz, yz, xz and xy. The elastic dipole is minus the formation energy's slope in the strain, with the atoms' chemical potentials fixed. The relaxation volume is that energy's slope in the pressure, where 1 Å³ is 6.24 meV/GPa. It's the crystal's change of volume at a fixed number of sites. An atom's listed neighbours are only its nearest, and may leave out bonds that are over about a tenth longer. A charged defect's values depend on where its electrons go, and have the Fermi level tied to the valence band's top unless they name the conduction band. Where a strain splits either edge, dipoles and slopes take its mean, while the series takes the highest valence state and the lowest conduction one. Under biaxial strain the crystal is a film on the named plane with a free face, and under uniaxial stress a bar along the named direction with free sides, both by linear elasticity. The values hold only for the printed form and its copies under the host's symmetry. Any form on an unlike site or along an unlike bond wasn't strained, though it can lie close in energy and have slopes of the other sign.", "notes": ["By the search it can also take the charge -4, -3, -2, +2 and +3, at which it wasn't strained.", "All the methods share a supercell and k-point that needn't have the host's symmetry. Where an unpaired electron has nearly equal orbitals to choose from, that can pick one or turn the dipole."], "host_crystal": {"space_group": "P2_1/c", "a_b_c_Å": {"HSE06": [5.127, 5.174, 5.302], "DD-r²SCAN": [5.102, 5.164, 5.274], "r²SCAN": [5.113, 5.182, 5.295]}, "β_in_HSE06_degrees": 99.6, "volume_per_atom_Å3": {"HSE06": 11.56, "DD-r²SCAN": 11.42, "r²SCAN": 11.53}, "bulk_modulus_GPa": {"HSE06": 209, "DD-r²SCAN": 202, "r²SCAN": 195}, "elastic_constants_in_HSE06_GPa": {"C11": 358, "C12": 180, "C13": 107, "C15": 45, "C22": 421, "C23": 174, "C25": -9, "C33": 305, "C35": 2, "C44": 97, "C46": -11, "C55": 101, "C66": 141}, "band_gap_eV": {"HSE06": 5.72, "DD-r²SCAN": 6.59, "r²SCAN": 4.59}, "gap_under_pressure_meV_per_GPa": {"HSE06": 0.4, "DD-r²SCAN": 7.8, "r²SCAN": 5.4}, "dipole_to_add_per_unit_charge_for_the_conduction_band_in_HSE06_eV": [0.9, 1.7, -2.1, 0.0, -2.7, 0.0]}, "states": [{"charge": 0, "net_spin_μB": 0, "structure_in_HSE06": {"point_group_within_0.1_Å": "1", "in_words": "One W has 7 O at 1.85 to 2.28 Å and 1 O at 2.50 Å, and lies 0.28 Å from a site of Hf, which in the perfect crystal has 7 neighbours at a mean 2.15 Å. One O lies between the sites, with 1 W at 1.95 Å, 2 Hf at 2.23 to 2.28 Å and 2 O at 2.24 to 2.31 Å. One O has 1 W at 1.85 Å and 2 Hf at 2.27 to 2.35 Å, and lies 0.95 Å from a site of O, which in the perfect crystal has 3 neighbours at a mean 2.08 Å. The host's other largest moves are O by 0.40 Å and O by 0.30 Å.", "nearest_atoms_Å": ["W 0.56 0.81 -0.27", "O 0.09 -1.03 -0.68", "O -0.66 0.25 1.00", "O -0.79 2.10 -0.60", "O 0.19 0.66 -2.25", "O 2.30 -0.01 -1.10", "O 1.40 2.27 1.05", "Hf -1.93 -1.53 0.13", "Hf 1.12 -1.18 -2.71", "Hf 0.35 -1.14 2.48", "O 1.81 -0.12 1.38", "O -0.93 0.16 3.36", "O 1.88 2.57 -1.46"]}, "Bader_charges_and_volumes_in_HSE06": "W +3.17 e and 8.6 Å³; O -1.22 e and 10.7 Å³; O -1.18 e and 10.8 Å³; the perfect host's Hf +2.77 e and 9.8 Å³; the perfect host's O -1.39 e and 12.5 Å³", "elastic_dipole_eV": {"HSE06": [-10.4, -3.7, -1.2, -3.1, 3.5, -3.6], "DD-r²SCAN": [-10.3, -5.5, -0.2, -3.1, 3.8, -3.6], "r²SCAN": [-9.0, -4.1, 0.5, -3.0, 3.6, -3.4]}, "relaxation_volume_Å3": {"HSE06": -4.5, "DD-r²SCAN": -4.5, "r²SCAN": -3.8}, "slopes_of_the_formation_energy": {"meV_per_%_of_biaxial_strain": {"(0 0 1)": {"HSE06": 142, "DD-r²SCAN": 167, "r²SCAN": 147}}, "meV_per_%_of_strain_under_uniaxial_stress": {"[1 0 0]": {"HSE06": 104, "DD-r²SCAN": 100, "r²SCAN": 93}}}}, {"charge": -1, "net_spin_μB": 1, "structure_in_HSE06": {"point_group_within_0.04_Å": "1", "in_words": "One W has 8 O at 1.96 to 2.33 Å, and lies 0.21 Å from a site of Hf, which in the perfect crystal has 7 neighbours at a mean 2.15 Å. One O lies between the sites, with 1 W at 2.01 Å, 2 Hf at 2.15 to 2.22 Å and 2 O at 2.27 to 2.33 Å. One O has 1 W at 1.96 Å, 2 Hf at 2.18 to 2.20 Å and 1 O at 2.27 Å, and lies 0.89 Å from a site of O, which in the perfect crystal has 3 neighbours at a mean 2.08 Å. The host's other largest moves are O by 0.44 Å, Hf by 0.34 Å and O by 0.33 Å. The largest moments, in μB, are 0.77 on W.", "nearest_atoms_Å": ["W 0.61 0.86 -0.28", "O 0.06 -1.03 -0.71", "O -0.69 0.20 1.04", "O -0.88 2.15 -0.57", "O 0.17 0.69 -2.28", "O 2.31 -0.05 -1.14", "Hf -1.86 -1.44 0.16", "Hf 0.31 -1.08 2.49", "Hf 1.07 -1.16 -2.68", "O 1.33 2.39 1.18", "O 1.80 -0.07 1.39", "O 1.80 2.54 -1.38", "O -0.98 0.18 3.42"]}, "Bader_charges_and_volumes_in_HSE06": "W +2.83 e and 9.6 Å³; O -1.25 e and 10.7 Å³; O -1.26 e and 10.9 Å³", "elastic_dipole_eV": {"HSE06": [-7.4, -4.8, -1.7, -0.9, 3.4, -3.1], "DD-r²SCAN": [-6.5, -6.2, 1.1, -1.1, 3.4, -3.2], "r²SCAN": [-5.6, -4.9, 1.4, -1.0, 3.2, -3.1]}, "relaxation_volume_Å3": {"HSE06": -3.9, "DD-r²SCAN": -2.6, "r²SCAN": -2.2}, "relaxation_volume_with_the_Fermi_level_at_the_conduction_band_Å3": {"HSE06": -3.9, "DD-r²SCAN": -3.9, "r²SCAN": -3.1}, "slopes_of_the_formation_energy": {"meV_per_%_of_biaxial_strain": {"(0 0 1)": {"HSE06": 118, "DD-r²SCAN": 147, "r²SCAN": 129}}, "meV_per_%_of_strain_under_uniaxial_stress": {"[1 0 0]": {"HSE06": 70, "DD-r²SCAN": 58, "r²SCAN": 55}}}}], "levels": [{"transition": "(0/-1)", "above_the_valence_band_eV": {"HSE06": 3.31, "DD-r²SCAN": 3.65, "r²SCAN": 2.71}, "growth_of_its_distance_from_the_valence_band_meV_per_GPa": {"HSE06": 4, "DD-r²SCAN": 12, "r²SCAN": 10}, "growth_of_its_distance_from_the_conduction_band_meV_per_GPa": {"HSE06": -4, "DD-r²SCAN": -4, "r²SCAN": -5}}], "agreement_of_the_methods": "Each of the defect's volumes and slopes has 3 methods. Of the 9 that aren't close to zero, they agree on every sign, and their range is a median 21% of the largest size. They agree on the order of the charges' volumes.", "series_in_HSE06": {"hydrostatic_pressure": {"volume_change_%": [-1.5, 0.0, 1.5], "pressure_GPa": [3.05, 0.0, -3.16], "band_gap_eV": [5.732, 5.718, 5.723], "charge_0": {"change_in_formation_energy_meV": [-84, 0, 82], "mean_distance_from_W_to_its_4_nearest_O_Å": [1.927, 1.926, 1.926], "mean_distance_from_O_to_its_1_nearest_W_Å": [1.901, 1.9, 1.898]}, "charge_-1": {"change_in_formation_energy_meV": [-58, 0, 87], "mean_distance_from_W_to_its_5_nearest_O_Å": [2.023, 2.024, 2.024], "mean_distance_from_O_to_its_1_nearest_W_Å": [1.986, 1.986, 1.986]}, "(0/-1)_above_the_valence_band_eV": [3.336, 3.309, 3.314]}, "biaxial_strain_on_(0 0 1)": {"strain_%": [-2.0, -1.0, 0.0, 1.0, 2.0], "stress_GPa": [-8.91, -4.41, 0.0, 4.24, 8.28], "volume_change_per_unit_strain": 1.08, "band_gap_eV": [5.882, 5.782, 5.718, 5.67, 5.63], "rise_of_the_valence_top_beyond_its_mean_slope_meV": [-37, -8, 0, -7, -28], "charge_0": {"change_in_formation_energy_meV": [-300, -148, 0, 131, 234], "mean_distance_from_W_to_its_4_nearest_O_Å": [1.931, 1.929, 1.926, 1.925, 1.926], "mean_distance_from_O_to_its_1_nearest_W_Å": [1.905, 1.901, 1.9, 1.9, 1.903]}, "charge_-1": {"change_in_formation_energy_meV": [-201, -113, 0, 123, 246], "mean_distance_from_W_to_its_5_nearest_O_Å": [2.019, 2.021, 2.024, 2.026, 2.027], "mean_distance_from_O_to_its_1_nearest_W_Å": [1.985, 1.986, 1.986, 1.987, 1.988]}, "(0/-1)_above_the_valence_band_eV": [3.408, 3.345, 3.309, 3.301, 3.32]}, "uniaxial_stress_along_[1 0 0]": {"strain_%": [-1.0, 0.0, 1.0], "stress_GPa": [-2.48, 0.0, 2.59], "volume_change_per_unit_strain": 0.49, "band_gap_eV": [5.737, 5.718, 5.7], "charge_0": {"change_in_formation_energy_meV": [-100, 0, 107], "mean_distance_from_W_to_its_4_nearest_O_Å": [1.928, 1.926, 1.925], "mean_distance_from_O_to_its_1_nearest_W_Å": [1.9, 1.9, 1.899]}, "charge_-1": {"change_in_formation_energy_meV": [-64, 0, 74], "mean_distance_from_W_to_its_5_nearest_O_Å": [2.022, 2.024, 2.026], "mean_distance_from_O_to_its_1_nearest_W_Å": [1.985, 1.986, 1.989]}, "(0/-1)_above_the_valence_band_eV": [3.346, 3.309, 3.277]}}, "run_times": ["HSE06 relaxation and search for lower states of the perfect supercell, in the DFT code (144 atoms): 42 s on one H200.", "HSE06 relaxation and search for lower states, in the DFT code, 2 runs (145 atoms): 46 to 47 s each on one H100.", "HSE06 relaxations and searches for lower states under strain of the perfect supercell, in the DFT code, 2 runs (144 atoms): 76 to 92 s each on one H200.", "HSE06 relaxations and searches for lower states under strain of the perfect supercell, in the DFT code (144 atoms): 138 s on one H100.", "HSE06 relaxations and searches for lower states under strain, in the DFT code, 2 runs (145 atoms): 258 to 283 s each on one H100.", "DD-r²SCAN relaxation and search for lower states of the perfect supercell, in the DFT code (144 atoms): 56 s on one H200.", "DD-r²SCAN relaxation and search for lower states, in the DFT code, 2 runs (145 atoms): 55 to 60 s each on one H100.", "r²SCAN relaxation and search for lower states of the perfect supercell, in the DFT code (144 atoms): 178 s on 16 vCPUs (AMD EPYC).", "r²SCAN relaxation and search for lower states, in the DFT code, 2 runs (145 atoms): 300 to 342 s each on 16 vCPUs (AMD EPYC 9755)."]}